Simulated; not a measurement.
{"material": "Pnma GeS(100) on P6₃/mmc GaSe(0001)", "family": "junctions of semiconductors and insulators", "design": {"substrate": "GaSe P6_3/mmc", "film": "GeS", "fit": 1}, "method": "One abrupt interface between two stoichiometric slabs in vacuum, at 0 K, with the film strained to the substrate. Indices are on the axes of each space group's standard setting. Each crystal was relaxed beforehand in r²SCAN+rVV10 in VASP. The learned potential PET-MAD ranked its faces and endings, and with D3 chose the arrangement, and but for magnetic metals and some other magnets set the film's thinning and inner displacements and each slab's far face, which DFT holds as they are. r²SCAN+rVV10 in our DFT code (PAW, 480 eV, dipole correction) relaxed up to 6 Å on each side of the interface, and the same atoms of each slab alone, for up to three pairs of endings. The values are those of the pair with the highest work of separation less the cost of its two cuts, which is the potential's less what the bare slabs gain in DFT. Band edges are those of the unstrained bulk crystals in HSE06, plus any spin–orbit shift from r²SCAN in VASP, lined up by the atoms' potentials in each slab's middle, and followed to the interface along any field there.", "check_against_measurements": {"summary": "The valence offsets were compared with published measurements on 103 pairs, whatever face was measured, and the conduction offsets on 40, many of them derived from measured gaps. They were 0.91 and 0.93 eV off (root mean square). Half of the valence offsets were within 0.38 eV, but 19 missed by over 1 eV, and the worst by 3.9 eV. Sorted afterwards, those with a face that is said to be made neutral by a partly filled plane, or with a warning of a field, did no better than predicting no change, and those with a gap of over 6 eV were about 1.2 eV off. The work and the dipole are unchecked. About a fifth of the library was added after this comparison: most of its magnets, ordered alloys and semimetals, every crystal of over 24 atoms, and those with Pr, Nd or a noble gas.", "properties": {"valence offset": {"bar": "missed, with a mean error in a change of 0.92 eV, against a bar of 0.35 and 1.76 for predicting no change", "least_change_taken_as_resolved": "0.95 eV"}, "conduction offset": {"bar": "missed, with a mean error in a change of 0.70 eV, against a bar of 0.35 and 1.42 for predicting no change", "least_change_taken_as_resolved": "0.95 eV"}}}, "warnings": ["Nothing tests how far the two crystals would react in time, or whether this interface could be grown. Other faces, endings or oxygen contents can give very different values."], "substrate": {"formula": "GaSe", "space_group": "P6_3/mmc", "lattice_lengths_A": [3.757, 3.757, 16.024], "face": "(0001)", "cells_in_the_ending": 1, "outer_planes_before_relaxing": "Se, Ga at 1.2 Å", "on_the_relaxed_bare_face": "each element's outermost atom lies at a depth of 0.0 Å for Se and 1.2 Å for Ga", "hse06_gap_eV": 1.79, "r2scan_rvv10_gap_without_spin_orbit_coupling_eV": 1.41, "spin_orbit_coupling_included": true, "bare_ionisation_energy_eV": 5.44, "bare_electron_affinity_eV": 3.64}, "film": {"formula": "GeS", "space_group": "Pnma", "lattice_lengths_A": [10.519, 3.602, 4.409], "face": "(100)", "cells_in_the_ending": 1, "outer_planes_before_relaxing": "GeS, GeS at 2.5 Å", "on_the_relaxed_bare_face": "each element's outermost atom lies at a depth of 0.0 Å for Ge and 0.3 Å for S", "note": "The lattice lengths are the unstrained crystal's, and the bare levels the strained film's.", "hse06_gap_eV": 1.69, "r2scan_rvv10_gap_without_spin_orbit_coupling_eV": 1.3, "spin_orbit_coupling_included": true, "bare_ionisation_energy_eV": 5.17, "bare_electron_affinity_eV": 3.48}, "fit": "3 cells of GeS(100) on 4 of GaSe(0001), with [010] along [11-20], in 48.9 Å² and 108 atoms; the film is strained by +4.3% and −1.6% in the plane and −0.5% along its normal", "values": {"valence_offset_eV": 0.36, "conduction_offset_eV": 0.25, "work_of_separation_J_per_m2": 0.28, "shortest_distance_across_A": 3.41, "interface_dipole_eV": 0.09, "alignment": "staggered (type II), with the lower conduction edge in GaSe and the higher valence edge in GeS"}, "standard_errors": {}, "definitions": {"valence_offset_eV": "The film's valence edge less the substrate's.", "conduction_offset_eV": "The film's conduction edge less the substrate's.", "work_of_separation_J_per_m2": "The energy to part the interface into two relaxed slabs, with the film still strained.", "shortest_distance_across_A": "The shortest distance between an atom of the substrate and one of the film.", "interface_dipole_eV": "How far joining raises the film's levels against the substrate's, from where a common vacuum level puts them."}, "search": ["the learned potential PET-MAD, with D3's dispersion, relaxed 32 placings, and has a work of separation of 0.27 J/m² for this one", "GaSe ends, before relaxing and in one cell of its face, in Se, Ga at 1.2 Å", "GeS ends, before relaxing and in one cell of its face, in GeS, GeS at 2.5 Å"], "other_endings": [], "bonding": "shortest distance across 3.41 Å (Ge–Se, the film's atom first); contacts within 1.17 times their covalent radii and 0.7 Å of both atoms' shortest: none", "structure": {"cell_A": [[3.757, 0.0, 0.0], [0.0, 13.016, 0.0], [0.0, 0.0, 61.44]], "symbols": "Se Ga Ga Se Se Ga Ga Se Se Ga Ga Se Se Ga Ga Se Se Ga Ga Se Se Ga Ga Se Se Ga Ga Se Se Ga Ga Se Se Ga Ga Se Se Ga Ga Se Se Ga Ga Se Se Ga Ga Se Ge S S Ge Ge S S Ge Ge S S Ge Ge S S Ge Ge S S Ge Ge S S Ge Ge S S Ge Ge S S Ge Ge S S Ge Ge S S Ge Ge S S Ge Ge S S Ge Ge S S Ge Ge S S Ge Ge S S Ge", "substrate_atoms": 48, "positions_from_the_learned_potential_A": [[3.76, 2.17, 6.82], [1.88, 1.09, 7.98], [1.88, 1.08, 10.42], [3.76, 2.17, 11.58], [1.88, 1.08, 14.84], [3.76, 2.17, 16.0], [3.76, 2.17, 18.44], [1.88, 1.08, 19.59], [3.76, 2.17, 22.85], [1.88, 1.08, 24.01], [1.88, 1.06, 26.45], [3.76, 2.16, 27.6], [1.88, 5.43, 6.82], [3.76, 4.34, 7.98], [0.0, 4.34, 10.42], [1.88, 5.42, 11.58], [0.0, 4.34, 14.84], [1.88, 5.42, 16.0], [1.88, 5.42, 18.44], [0.0, 4.34, 19.59], [1.88, 5.42, 22.85], [3.76, 4.34, 24.01], [3.76, 4.34, 26.46], [1.88, 5.42, 27.62], [3.76, 8.68, 6.82], [1.88, 7.6, 7.98], [1.88, 7.59, 10.42], [3.76, 8.68, 11.58], [1.88, 7.59, 14.84], [3.76, 8.68, 16.0], [3.76, 8.68, 18.44], [1.88, 7.59, 19.59], [3.76, 8.68, 22.85], [1.88, 7.6, 24.02], [1.88, 7.59, 26.46], [0.0, 8.68, 27.63], [1.88, 11.94, 6.82], [3.76, 10.85, 7.98], [0.0, 10.85, 10.42], [1.88, 11.93, 11.58], [3.76, 10.85, 14.84], [1.88, 11.93, 16.0], [1.88, 11.93, 18.44], [3.76, 10.85, 19.59], [1.88, 11.93, 22.85], [3.76, 10.85, 24.01], [3.76, 10.84, 26.45], [1.88, 11.92, 27.62], [1.86, 8.85, 54.62], [3.74, 7.27, 54.33], [1.86, 9.43, 52.3], [3.74, 11.0, 52.01], [1.86, 7.66, 49.31], [3.75, 9.24, 49.03], [1.87, 11.41, 46.96], [3.75, 9.83, 46.68], [1.86, 8.79, 44.07], [3.74, 7.21, 43.79], [1.86, 9.38, 41.73], [3.74, 10.95, 41.45], [1.86, 7.66, 38.84], [3.75, 9.24, 38.56], [1.87, 11.41, 36.5], [3.75, 9.83, 36.21], [1.85, 8.85, 33.45], [3.74, 7.26, 33.21], [1.86, 9.41, 31.12], [3.74, 11.01, 30.85], [1.86, 4.52, 54.62], [3.74, 2.93, 54.33], [1.86, 5.09, 52.3], [3.74, 6.66, 52.01], [1.86, 3.32, 49.31], [3.75, 4.9, 49.03], [1.87, 7.07, 46.96], [3.75, 5.49, 46.68], [1.86, 4.45, 44.07], [3.74, 2.87, 43.79], [1.86, 5.04, 41.73], [3.74, 6.61, 41.45], [1.86, 3.32, 38.84], [3.75, 4.9, 38.56], [1.87, 7.07, 36.5], [3.75, 5.49, 36.21], [1.85, 4.48, 33.58], [3.74, 2.9, 33.33], [1.85, 5.03, 31.24], [3.73, 6.62, 30.9], [1.86, 0.18, 54.62], [3.74, 11.61, 54.33], [1.86, 0.75, 52.3], [3.74, 2.33, 52.01], [1.86, 12.0, 49.31], [3.75, 0.56, 49.03], [1.87, 2.73, 46.96], [3.75, 1.15, 46.68], [1.86, 0.11, 44.07], [3.74, 11.55, 43.79], [1.86, 0.7, 41.73], [3.74, 2.27, 41.45], [1.86, 12.0, 38.84], [3.75, 0.56, 38.56], [1.87, 2.73, 36.5], [3.75, 1.15, 36.21], [1.85, 0.17, 33.44], [3.74, 11.59, 33.17], [1.85, 0.8, 31.13], [3.73, 2.42, 30.97]], "relaxed_positions_A": [[3.76, 2.17, 6.82], [1.88, 1.09, 7.98], [1.88, 1.08, 10.42], [3.76, 2.17, 11.58], [1.88, 1.08, 14.84], [3.76, 2.17, 16.0], [3.76, 2.17, 18.44], [1.88, 1.08, 19.59], [3.76, 2.17, 22.85], [1.88, 1.08, 24.01], [1.88, 1.06, 26.43], [3.76, 2.16, 27.58], [1.88, 5.43, 6.82], [3.76, 4.34, 7.98], [0.0, 4.34, 10.42], [1.88, 5.42, 11.58], [0.0, 4.34, 14.84], [1.88, 5.42, 16.0], [1.88, 5.42, 18.44], [0.0, 4.34, 19.59], [1.88, 5.42, 22.85], [3.76, 4.34, 24.01], [3.76, 4.34, 26.45], [1.88, 5.42, 27.61], [3.76, 8.68, 6.82], [1.88, 7.6, 7.98], [1.88, 7.59, 10.42], [3.76, 8.68, 11.58], [1.88, 7.59, 14.84], [3.76, 8.68, 16.0], [3.76, 8.68, 18.44], [1.88, 7.59, 19.59], [3.76, 8.68, 22.85], [1.88, 7.6, 24.02], [1.88, 7.6, 26.46], [-0.0, 8.68, 27.62], [1.88, 11.94, 6.82], [3.76, 10.85, 7.98], [0.0, 10.85, 10.42], [1.88, 11.93, 11.58], [3.76, 10.85, 14.84], [1.88, 11.93, 16.0], [1.88, 11.93, 18.44], [3.76, 10.85, 19.59], [1.88, 11.93, 22.85], [3.76, 10.85, 24.02], [3.76, 10.84, 26.45], [1.88, 11.92, 27.61], [1.85, 8.9, 54.57], [3.73, 7.32, 54.28], [1.85, 9.47, 52.25], [3.72, 11.05, 51.97], [1.85, 7.7, 49.26], [3.73, 9.28, 48.98], [1.85, 11.45, 46.91], [3.73, 9.88, 46.63], [1.85, 8.83, 44.02], [3.72, 7.26, 43.74], [1.85, 9.43, 41.68], [3.72, 11.0, 41.4], [1.85, 7.7, 38.8], [3.73, 9.28, 38.51], [1.85, 11.45, 36.45], [3.73, 9.88, 36.17], [1.86, 8.85, 33.45], [3.74, 7.27, 33.21], [1.86, 9.41, 31.1], [3.74, 11.0, 30.84], [1.85, 4.56, 54.57], [3.73, 2.98, 54.28], [1.85, 5.13, 52.25], [3.72, 6.71, 51.97], [1.85, 3.37, 49.26], [3.73, 4.95, 48.98], [1.85, 7.11, 46.91], [3.73, 5.54, 46.63], [1.85, 4.49, 44.02], [3.72, 2.92, 43.74], [1.85, 5.09, 41.68], [3.72, 6.66, 41.4], [1.85, 3.37, 38.8], [3.73, 4.95, 38.51], [1.85, 7.11, 36.45], [3.73, 5.54, 36.17], [1.86, 4.48, 33.59], [3.74, 2.9, 33.33], [1.85, 5.04, 31.24], [3.73, 6.61, 30.91], [1.85, 0.22, 54.57], [3.73, 11.66, 54.28], [1.85, 0.8, 52.25], [3.72, 2.37, 51.97], [1.85, 12.04, 49.26], [3.73, 0.61, 48.98], [1.85, 2.78, 46.91], [3.73, 1.2, 46.63], [1.85, 0.16, 44.02], [3.72, 11.59, 43.74], [1.85, 0.75, 41.68], [3.72, 2.32, 41.4], [1.85, 12.04, 38.8], [3.73, 0.61, 38.51], [1.85, 2.78, 36.45], [3.73, 1.2, 36.17], [1.86, 0.16, 33.44], [3.74, 11.59, 33.17], [1.86, 0.8, 31.12], [3.73, 2.41, 30.97]], "largest_force_eV_per_A": 0.014}, "run_times": ["structure search with the learned potential PET-MAD and D3 (108 atoms): 103 s on 16 vCPUs (AMD EPYC).", "r²SCAN+rVV10 potentials and edges of a bulk crystal in our DFT code, 2 runs (8 atoms): 6 to 7 s each on 16 vCPUs (Intel Xeon).", "HSE06 band edges of a bulk crystal in our DFT code, 2 runs (8 atoms): 6 to 7 s each on 16 vCPUs (AMD EPYC).", "r²SCAN+rVV10 relaxation of a slab in our DFT code, 3 runs (48 to 108 atoms): 50 to 298 s each on 16 vCPUs (Intel Xeon).", "r²SCAN+rVV10 single point of a slab in our DFT code, 3 runs (48 to 108 atoms): 28 to 252 s each on 16 vCPUs (Intel Xeon)."]}